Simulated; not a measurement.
{"property": "segregation of a dopant, solute or vacancy to a planar fault", "host": "C", "host_structure": "diamond-cubic", "fault": "intrinsic stacking fault on (1 1 1)", "guest": "Ge on a site of C, neutral", "series": ["Guests on sites of C at the intrinsic stacking fault on (1 1 1) in diamond-cubic C"], "definition": "A segregation energy is that of the cell with the guest at a site, less that with it at the reference, 10.6 Å from the fault's middle. A negative one means that the fault binds the guest. The record is for this charge alone, which needn't be the stable one.", "method": "r²SCAN in VASP 6.6.1, with plane waves and PAW, in a fixed periodic cell of 264 sites, in which the faults lie 23 Å apart and the guest 8.7 Å from its images. The learned potential PET-MAD, which knows no charge, relaxed 24 starts, with the guest or its neighbours pushed off each site. r²SCAN relaxed every atom, from each ideal site, shaken and without symmetry. It took the PAW files C and Ge_d, and our own optimiser moved the atoms. Any Bader charges are critic2's, on VASP's grid, and any moments are within the PAW spheres. The plane waves had a cutoff of 500 eV, with Gaussian smearing of 0.01 eV, and energies are taken to zero width. The k-mesh was 3×3×1, shifted off Γ. Each final structure was run with and without spin, unless it had closed shells and a gap of over 0.4 eV, and the lower state kept. HSE06 and PBEsol repeated the main sites as single points on r²SCAN's structures, at 500 and 500 eV. The structures were scaled by 0.998 for PBEsol, which brings the pure host to that functional's own volume. HSE06 began from r²SCAN's spin, at the one k-point (¼, ¼, ¼) and with a coarser grid for the orbitals, and its energies add r²SCAN's change from those to its own mesh and grid. There is no spin–orbit coupling, and no vibration or temperature. Neighbours are listed out to 1.88 Å, or to 1.22 times the nearest one's distance if that is more. The clean fault's and the perfect crystal's values are from smaller cells, with their own meshes and cutoffs.", "known_errors": "No segregation energy has been checked against a measurement. Wider or longer cells moved ten guests' energies by 0.003 eV (3%) on average, and at most by 0.019. A search with about three times the starts, and harder shakes, changed one of 32 cases drawn at random by over 0.01 eV: an interstitial H, by 0.08. None of those guests had a lone pair. Any checks and tests that are quoted were made in another program, our DFT code, on like cells. On 33 cases in semiconductors, the two programs' segregation energies differed on average by 0.005 eV (2%) in r²SCAN and 0.004 (2%) in HSE06, and at most by 0.04 of 1.5 eV.", "segregation_energy_on_the_site_nearest_the_fault's_middle_eV": {"r2SCAN": -0.506, "HSE06": -0.49, "PBEsol": -0.486}, "agreement": "The methods agree on the sign. They span 0.02, or 4% of their mean size.", "sites": [{"height_ang": -0.26, "segregation_energy_eV": {"r2SCAN": -0.506, "HSE06": -0.49, "PBEsol": -0.486}, "r2SCAN": {"without_the_guest": {"stacking": "hexagonal", "neighbours_ang": "3 C at 1.545, 1 C at 1.564"}, "neighbours_ang": "3 C at 1.777, 1 C at 1.782", "move_off_the_site_ang": 0.01, "bader_charge_e": 1.6, "gap_on_a_mesh_that_misses_the_band_edges_eV": 4.49}}, {"height_ang": -1.82, "segregation_energy_eV": {"r2SCAN": -0.27, "HSE06": -0.26, "PBEsol": -0.264}, "r2SCAN": {"without_the_guest": {"stacking": "hexagonal", "neighbours_ang": "3 C at 1.543, 1 C at 1.564"}, "neighbours_ang": "3 C at 1.769, 1 C at 1.776", "move_off_the_site_ang": 0.01, "bader_charge_e": 1.6, "gap_on_a_mesh_that_misses_the_band_edges_eV": 4.52}}, {"height_ang": -2.34, "segregation_energy_eV": {"r2SCAN": -0.199}, "r2SCAN": {"without_the_guest": {"stacking": "cubic", "neighbours_ang": "4 C at 1.542"}, "neighbours_ang": "4 C at 1.773", "move_off_the_site_ang": 0.0, "bader_charge_e": 1.7, "gap_on_a_mesh_that_misses_the_band_edges_eV": 4.49}}, {"height_ang": -3.88, "segregation_energy_eV": {"r2SCAN": 0.042}, "r2SCAN": {"without_the_guest": {"stacking": "cubic", "neighbours_ang": "4 C at 1.541"}, "neighbours_ang": "4 C at 1.766", "move_off_the_site_ang": 0.01, "bader_charge_e": 1.7, "gap_on_a_mesh_that_misses_the_band_edges_eV": 4.54}}, {"height_ang": -10.05, "segregation_energy_eV": {"r2SCAN": -0.001}, "r2SCAN": {"without_the_guest": {"stacking": "cubic", "neighbours_ang": "4 C at 1.542"}, "neighbours_ang": "4 C at 1.768", "move_off_the_site_ang": 0.0, "bader_charge_e": 1.6, "gap_on_a_mesh_that_misses_the_band_edges_eV": 4.57}}, {"height_ang": 10.57, "role": "the reference", "stands_at_eV": 0.0, "r2SCAN": {"without_the_guest": {"stacking": "cubic", "neighbours_ang": "4 C at 1.542"}, "neighbours_ang": "4 C at 1.768", "move_off_the_site_ang": 0.0, "bader_charge_e": 1.6, "gap_on_a_mesh_that_misses_the_band_edges_eV": 4.55}}], "change_in_the_fault's_energy_for_each_percent_of_those_sites_mJ_per_m2": {"about": "It's an estimate for dilute guests spread at random, with no segregation. One part sums the energies on the 8 atomic planes of C nearest the fault, and is uncertain by about 1.2, from the reference alone. The other is from the fault's own stress, as each per cent changes the lattice by +0.651%, taken as alike along all axes.", "r2SCAN": -16.7, "its_parts": {"from_the_sites": -54.4, "from_the_lattice": 37.7}}, "relaxation_volume_at_the_reference_from_the_cell's_pressure_r2SCAN_ang3": 11.0, "clean_fault_r2SCAN": {"energy_mJ_per_m2": 287, "expansion_along_the_normal_ang": 0.058, "volume_for_each_site_ang3": 5.66}, "perfect_crystal_r2SCAN": {"space_group": "Fd-3m (227)", "unstrained_cell_to_which_the_indices_refer": {"a_ang": 3.561, "b_ang": 3.561, "c_ang": 3.561, "alpha": 90.0, "beta": 90.0, "gamma": 90.0}, "bulk_modulus_at_fixed_shape_and_sites_GPa": 452, "unstrained_gap_on_its_own_denser_mesh_eV": 4.36}, "structures_r2SCAN": {"about": "The atoms are those nearest the guest, in Å from it, with z along the fault's normal.", "cell_ang": [[7.554, -4.361, 0.0], [0.0, 8.722, 0.0], [0.0, 0.0, 22.672]], "at_a_height_of_-0.26_ang": ["Ge 0.000 0.000 0.000", "C 1.445 0.834 0.611", "C 0.000 -1.669 0.611", "C -1.445 0.834 0.611", "C 0.000 0.000 -1.782", "C 1.303 2.217 0.021", "C 2.572 0.019 0.021", "C -1.269 -2.237 0.021", "C 1.269 -2.237 0.021", "C -2.572 0.019 0.021", "C -1.303 2.217 0.021", "C 1.275 0.736 -2.136", "C 0.000 -1.473 -2.136", "C -1.275 0.736 -2.136", "C -1.298 0.750 2.134", "C 1.299 0.749 2.135", "C 0.000 -1.500 2.135", "C 0.000 0.000 2.618"], "at_the_reference": ["Ge 0.000 0.000 0.000", "C 1.441 0.832 -0.596", "C 0.000 -1.664 -0.596", "C -1.441 0.832 -0.596", "C 0.000 0.000 1.771", "C 1.300 2.218 -0.015", "C -1.271 -2.234 -0.015", "C -2.570 0.016 -0.015", "C -1.299 2.218 -0.015", "C 2.571 0.016 -0.015", "C 1.271 -2.234 -0.015", "C -1.274 -0.736 2.117", "C 0.000 1.472 2.117", "C 1.275 -0.736 2.117", "C -1.298 0.750 -2.102", "C 1.299 0.750 -2.102", "C 0.000 -1.500 -2.102"]}, "run_times": ["r²SCAN relaxation of the perfect crystal, in VASP (2 atoms): 87 s on 16 vCPUs (AMD EPYC).", "r²SCAN relaxation of a fault, with single points of it and of the perfect crystal, in VASP (22 atoms): 213 s on 32 vCPUs (AMD EPYC).", "a search of a guest's sites and forms on the learned potential PET-MAD (264 atoms): 402 s on 16 vCPUs (AMD EPYC).", "r²SCAN runs of the wide cell without a guest, in VASP, 2 runs (264 atoms): 906 to 15,160 s each on 32 vCPUs (AMD EPYC).", "r²SCAN relaxation and single point of a guest at one site, in VASP, 6 runs (264 atoms): 7,143 to 12,650 s each on 32 vCPUs (AMD EPYC, Intel Xeon).", "HSE06 single points on r²SCAN's structures, in VASP, 3 runs (264 atoms): 1,723 to 2,312 s each on 32 vCPUs (AMD EPYC, Intel Xeon).", "PBEsol search for the perfect crystal's volume, in VASP (2 atoms): 15 s on 16 vCPUs (AMD EPYC).", "PBEsol single points on r²SCAN's structures, in VASP, 3 runs (264 atoms): 306 to 477 s each on 32 vCPUs (AMD EPYC)."]}